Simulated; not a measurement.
{"film": "amorphous In–Ge oxide (In:Ge = 5:1)", "defect": "one H in an oxygen vacancy", "series": "Single H atoms in oxygen vacancies in amorphous In–Ge oxide (In:Ge = 5:1), from site to site", "method": "Plane-wave PAW DFT in our DFT code, at the one k-point (¼, ¼, ¼) and at the film's own fixed lattice. r²SCAN found the structures, with the middle of a smooth cutoff at 330 eV in the searches and then at 540 eV. HSE06, DD-PBE0 and HISS are single points at those structures, at 510 eV. DD-PBE0 has 1/ε∞ = 0.26 of exact exchange, by the film's calculated ε∞, and HISS is a double range-separated hybrid. An even number of electrons was relaxed without spin, and then tested for a lower magnetic state in r²SCAN, but in the hybrids only at saddles with a narrow gap. \"HSE06, relaxed\" is no single point, but has each structure converged again in HSE06. At each charge DFT relaxed starting structures about the site, and for a full shell that stayed there a learned potential proposed more. The lowest form at the site was taken, which needn't be the lowest in the cell. Where hops were searched, it then settled, step by step, into any lower minimum that it reaches with its electrons kept, either over less than 0.2 eV or, if that minimum is no hop away, by a way no higher than its lowest hop. Values are for the settled form unless they say otherwise. Only forms with the H on metal were searched, and a hydroxyl beside trapped electrons may lie lower, as one did by 1.1 eV in r²SCAN in a cell of amorphous SnO₂. Further electrons count as the defect's if a metal within 4.2 Å of the H has a good share of them, so their trap may be a new bond beside it. Some starts at −1 moved metals, an O or the H by 1 to 3 Å to make room for one, and how fast such a form arises is unknown. The learned potential followed up only the first round of those starts, and only where that gave a new or lower form. A hop moves an O or H by over 1.5 Å to another site, or changes what an H is bonded to. It keeps any trapped electrons at every minimum and saddle on its way, and in r²SCAN has a barrier back of at least 0.15 eV. Its barrier is r²SCAN's highest saddle over the start, with no zero-point energy or correction for images. Where it has several, those within 0.1 eV of that one were tested too, and some lower ones, as where its prefactor is large. Its rate adds the waiting time over any of them that lengthens the wait by a quarter or more in some method. An untested one may still be the slowest. A rate is along that one way, and counts no time in any minimum but the start. A hop's end may fall further. A single hop may be undone, so these aren't the activation energies of diffusion. Climbing-image nudged elastic bands (NEBs) ran towards the likeliest neighbouring minima. A saddle was sought at each hump, and any that converged was relaxed down both sides, until saddles, or NEBs with no hump, joined the two ends, or a few rounds had run. The lowest hops found are given, with each sort of end in turn. Rates are from harmonic transition-state theory with quantum modes and no thermal expansion, times Skodje and Truhlar's tunnelling factor for a parabolic barrier. A prefactor is one saddle's rate divided by exp(−barrier/kT), so it includes the zero-point energy, which the barrier leaves out. Every method's rate has r²SCAN's prefactor, in which any other mode within 15 cm⁻¹ of zero counts as 15. The modes are the whole cell's, at the lower cutoff. Structures and charges are r²SCAN's. A metal counts as bonded to O and to H within 2.65 and 2.45 Å for In and 2.35 and 2.1 Å for Ge. A bond to O is broken or made if it passes that by 0.15 Å on both sides. Coordinates are in Å from the O, the vacant site, the H or the middle of two H.", "film's_making": "The film is modelled by 6 cubic and periodic cells of 155 atoms, with no surface and no hydrogen of their own. They're fully oxidised (In at +3, Ge at +4), so no cation dopes them, and they have no carriers. A learned potential cooled each from a melt, at 30 K/ps from 1,900 to 700 K, at no pressure. Its cations began mixed at random, and cells so small can't show whether they would separate. 1 more of this film's cells was dropped for beginning to crystallise. r²SCAN relaxed the cells to zero pressure, though a cube keeps a shear stress, mostly of 1 to 2 GPa, and aged them: it put a vacancy (neutral, and +2) or a proton at each O, or a hydride beside each metal atom, relaxed, undid that and relaxed again, and kept forms that were over 0.04 eV lower with no O–O or metal–metal bond. A wider search can still find lower ones. A sputtered or ALD film isn't made so, and its structure may differ.", "known_errors": "A random sample of defects was repeated, across some tens of amorphous oxides of In or Sn with various other cations. At the same structures, 55 r²SCAN barriers differed in VASP by 0.04 eV (root mean square; 5% of their mean). Against the RPA at the same structures, 227 barriers differed by 14% of their mean in r²SCAN, 8% in HSE06, 7% in DD-PBE0 and 18% in HISS (root mean squares). On average r²SCAN's were 7% lower, and HISS's 7% higher. The following tests are of the same methods in amorphous In–Ga–Zn oxides, and not in this film. At 34 sites r²SCAN's search was repeated with twice the effort and another seed. Of their 50 lowest barriers, 37 stayed within 0.05 eV. The rest moved by a median of 24%, and three several-fold, mostly as the defect began in another form. At the full cutoff and with opposite finite differences, 12 hops' r²SCAN prefactors moved by 0.08 of a decade (root mean square; 20%), but the harmonic approximation itself wasn't tested. Converged again in cells eight times as large, in r²SCAN at the lower cutoff, 61 barriers moved by 0.10 eV (root mean square; 12% of their mean), and most where the defect rearranges the film widely. Nine more had saddles whose filled level lay over r²SCAN's conduction edge or within 0.3 eV of it, and at least four of those ionised. Even with their electrons kept at the defect, the nine fell by 25% on average (17% in HSE06 at those structures), and two by over 75%.", "lab_check": "Nothing that this method gives for defects in this film has been checked against measurements. Against six measured amorphous oxides with Sn or Mg, HSE06's gaps were on average 31% too narrow, and HISS's and DD-PBE0's 12 and 15% off (root mean squares). What follows is of the same method in oxides of In, Ga and Zn alone. We found no measured barrier or rate that is known to be this defect's, so these values are unchecked. Models of films' anneals and transistors' drift that were built on like calculations have missed their tests against measurements.", "cell": {"atoms": "In50 Ge10 O95", "side_Å": 12.62, "film's_density_g/cm³": 6.45}, "site": "cell 1, site 65 (In4), an O that was chosen at random, apart from its cell's others", "charges": [{"charge": "+1", "start": {"vacant_O_site_in_the_perfect_film": {"its_metals_(and_how_many_O_each_has)": "In at 2.17 Å (6 O), In at 2.18 Å (5 O), In at 2.20 Å (5 O), In at 2.28 Å (6 O)", "Bader_charge_e": -1.29, "electron's_potential_energy_over_the_mean_at_O_eV": 0.15}, "hydrogen_is": "H on metal", "hydrogen": [{"nearest_O_Å": 2.673, "its_metals": "In at 1.97 Å (4 O), In at 2.06 Å (5 O)", "Bader_charge_e": -0.5}]}, "search": "36 relaxations at neighbouring places, 7 NEBs and 13 saddles", "ionising": "It can give electrons to the conduction band, as it becomes a hydroxyl. In r²SCAN the lowest such way found has its top 1.39 eV over the start. That is only an upper bound, and has no rate, since the band lies well over its true edge at this k-point.", "hops": [{"hop": "H moves among the metals", "saddles_on_the_way": 1, "H_moves_Å": [3.88], "film's_change": {"furthest_move": "O by 1.22 Å", "move_over_0.5_Å": "2 O and 1 In", "bonds_broken": "4 In–O", "bonds_made": "3 In–O"}, "saddle": {"its_unstable_mode_moves_most": "H", "hydrogen": [{"nearest_O_Å": 2.439, "its_metals": "In at 1.92 Å (5 O), In at 2.28 Å (5 O)", "Bader_charge_e": -0.48}], "atoms_within_3.5_Å_of_the_moving_H_xyz": "H 0.00 0.00 0.00; In 0.86 1.68 0.38; In 1.75 -1.28 -0.73; O -0.10 -2.35 -0.63; O 2.44 0.24 0.75; In -0.75 -2.15 1.45; O 1.51 1.69 -1.65; O -0.91 2.72 -0.14; O -2.28 -0.75 1.73; O -2.73 -0.23 -1.23; O 0.96 -1.40 2.50; O 0.16 1.97 2.42; In -1.92 1.28 2.37; In -2.52 1.91 -1.15", "imaginary_wavenumber_cm⁻¹": 154}, "end": {"hydrogen_is": "H on metal", "hydrogen": [{"nearest_O_Å": 2.456, "its_metals": "In at 1.93 Å (5 O), In at 2.21 Å (6 O), In at 2.34 Å (5 O)", "Bader_charge_e": -0.5}]}, "end_over_the_start_eV": {"r²SCAN": 0.92, "HSE06": 1.06, "DD-PBE0": 1.07, "HISS": 1.26}, "barrier_eV": {"r²SCAN": 1.33, "HSE06": 1.4, "DD-PBE0": 1.41, "HISS": 1.56, "HSE06, relaxed": 1.4}, "barrier's_range_across_methods": {"eV": 0.23, "percent_of_their_mean": 16}, "zero-point_change_eV": -0.05, "rates": {"100 °C": {"prefactor_THz": 64.0, "log10_of_the_rate_per_second": {"r²SCAN": -4.1, "HSE06": -5.1, "DD-PBE0": -5.2, "HISS": -7.2, "HSE06, relaxed": -5.1}, "range_in_decades": 3.1, "H's_rate_over_D's": 1.1}, "250 °C": {"prefactor_THz": 57.0, "log10_of_the_rate_per_second": {"r²SCAN": 1.0, "HSE06": 0.3, "DD-PBE0": 0.2, "HISS": -1.2, "HSE06, relaxed": 0.3}, "range_in_decades": 2.2, "H's_rate_over_D's": 1.1}, "400 °C": {"prefactor_THz": 55.0, "log10_of_the_rate_per_second": {"r²SCAN": 3.8, "HSE06": 3.3, "DD-PBE0": 3.2, "HISS": 2.1, "HSE06, relaxed": 3.3}, "range_in_decades": 1.7, "H's_rate_over_D's": 1.1}}, "notes": ["At the end, relaxing in HSE06 led to another structure, with a move of 0.5 Å, so that has no value."]}, {"hop": "from H on metal to a hydroxyl", "saddles_on_the_way": 1, "H_moves_Å": [1.29], "film's_change": {"furthest_move": "O by 2.77 Å", "move_over_0.5_Å": "1 O", "bonds_broken": "3 In–O", "bonds_made": "1 In–O"}, "saddle": {"its_unstable_mode_moves_most": "H", "hydrogen": [{"nearest_O_Å": 1.354, "next_O_Å": 2.98, "between_those_O_Å": 2.59, "nearest_O's_metals": "In at 2.01 Å (4 O), In at 2.13 Å (5 O), In at 2.37 Å (6 O)", "its_metals": "In at 2.05 Å (4 O), In at 2.32 Å (5 O)", "Bader_charge_e": 0.0}], "atoms_within_3.5_Å_of_the_moving_H_xyz": "H 0.00 0.00 0.00; O -0.51 0.47 -1.16; In 1.05 -0.54 1.68; In 0.25 2.28 -0.35; In 0.16 -0.94 -2.42; O -1.96 2.25 0.03; O -0.71 -1.52 2.51; O 2.09 -1.52 -1.84; O 1.70 -2.55 0.87; In -2.87 0.72 -1.20; O -2.89 -1.29 -0.69; In -2.45 -1.76 1.29; O 0.97 2.82 1.48; O 3.10 0.32 1.26; O 2.45 2.13 -0.90; In 3.31 0.08 -0.81", "imaginary_wavenumber_cm⁻¹": 1323}, "end": {"hydrogen_is": "a hydroxyl", "hydrogen": [{"nearest_O_Å": 0.968, "next_O_Å": 2.32, "between_those_O_Å": 2.86, "nearest_O's_metals": "In at 2.16 Å (5 O), In at 2.17 Å (6 O)", "Bader_charge_e": 0.56}], "trapped_electrons": {"of_the_highest_filled_level": "In with 3 O has 33% (and gains 0.89 e)"}}, "end_over_the_start_eV": {"r²SCAN": -0.45, "HSE06": -0.52, "DD-PBE0": -0.5, "HISS": -0.34, "HSE06, relaxed": -0.54}, "barrier_eV": {"r²SCAN": 1.41, "HSE06": 1.43, "DD-PBE0": 1.47, "HISS": 1.72, "HSE06, relaxed": 1.44}, "barrier's_range_across_methods": {"eV": 0.3, "percent_of_their_mean": 20}, "zero-point_change_eV": -0.07, "rates": {"100 °C": {"prefactor_THz": 2900.0, "log10_of_the_rate_per_second": {"r²SCAN": -3.6, "HSE06": -3.9, "DD-PBE0": -4.4, "HISS": -7.7, "HSE06, relaxed": -4.0}, "range_in_decades": 4.1, "H's_rate_over_D's": 3.9}, "250 °C": {"prefactor_THz": 940.0, "log10_of_the_rate_per_second": {"r²SCAN": 1.4, "HSE06": 1.2, "DD-PBE0": 0.8, "HISS": -1.6, "HSE06, relaxed": 1.1}, "range_in_decades": 2.9, "H's_rate_over_D's": 2.1}, "400 °C": {"prefactor_THz": 640.0, "log10_of_the_rate_per_second": {"r²SCAN": 4.2, "HSE06": 4.1, "DD-PBE0": 3.8, "HISS": 2.0, "HSE06, relaxed": 4.0}, "range_in_decades": 2.3, "H's_rate_over_D's": 1.7}}}]}], "note_on_the_runs": "A run of rough relaxations has up to four, with the time of all and the steps of the longest.", "run_times": ["rough r²SCAN relaxations of a search, in our DFT code, 9 runs (155 atoms): 359 to 2,027 s each on 4 vCPUs (AMD EPYC, Intel Xeon).", "rough r²SCAN bands, with their saddles and descents, in our DFT code, 7 runs (155 atoms): 639 to 5,671 s each on 4 vCPUs (AMD EPYC, Intel Xeon).", "r²SCAN saddle search and single point, in our DFT code, 3 runs (155 atoms): 346 to 754 s each on 8 vCPUs (Intel Xeon).", "single points in HSE06, DD-PBE0, HISS, with the search for lower states, in our DFT code, 4 runs (155 atoms): 40 to 110 s each on one H100.", "HSE06 saddle search and single point, in our DFT code, 2 runs (155 atoms): 30 to 31 s each on one H100.", "r²SCAN relaxation and single point, in our DFT code, 2 runs (155 atoms): 209 to 342 s each on 8 vCPUs (AMD EPYC, Intel Xeon).", "HSE06 relaxation and single point, in our DFT code, 2 runs (155 atoms): 22 to 23 s each on one H100.", "the whole cell's rough r²SCAN force constants, by finite differences, in our DFT code, 3 runs (155 atoms): 162 to 174 s each on one H100."]}